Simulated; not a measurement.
{"series": "Clusters of 6 atoms on TiN(111), with a full layer of O in the places of the next N, and H on one O in three", "what_changes": "the metal", "about": "These values are gathered from the members' own records, and the series may have further members that aren't given here. A pair of members is compared in the methods that have both. The methods disagree on it if two put it in opposite orders, each by more than any stated margin, and it's otherwise too close to tell if one is within that margin. Signs are counted likewise. A percentage is null where the mean size is within the margin. Agreement between methods doesn't show that they're right.", "quantities": [{"quantity": "heaped less flat, for the whole cluster (positive if flat is lower), in eV", "methods_and_checks": ["Slab DFT in our DFT code, on the lowest flat and heaped clusters that a search with learned potentials and DFT found. Each semilocal method relaxed those, and any hybrid's or VASP's values are single points. A positive binding is a gain. One that breaks or much stretches a bond of the slab counts as reacted, and is used only where no other was found, or where most clusters react. A cluster is heaped if an atom sits on top of others, or stands over 1.2 Å above one and clearly further from the slab, so an upright one counts. Any other is called flat, and can be tilted, puckered or even three-dimensional. Either may be a saddle. This method missed our own marks against measurements. In r²SCAN+rVV10, dimers' binding on metals had a median error of 47% (0.09 eV; always guessing the measured median gives 34%), too strong in 6 of 14, with the right sign in 10 of 11 changes over 0.1 eV. Lone atoms' binding, nearly all on metals, had a median error of 26% (0.53 eV; always guessing the measured median gives 15%), too strong in 21 of 26, with the right sign in 48 of 62 changes over 0.1 eV. Whether the flat cluster of six is the lower gave the observed wetting in 50 of 59 pairs, and wrongly said 'wets' in 9 and 'does not wet' in 0, while guessing that metals alone are wetted gets 50. No nitride, silica or passivated face was among these. The search can miss a form's lowest cluster, and the slab, its mesh or a sheet's cell can be too small. A search of twice the effort from another seed, on 25 random pairs whose surface mostly stays intact, ended over 0.1 eV lower for 8 of 129 structures and as much higher for 1 (by at most 1.2 eV, or 11% of that one's binding against free atoms). It found 6 forms that the first hadn't, and missed 3. With a denser mesh (and a metal one layer thicker) or a wider sheet, the binding per atom of 12 clusters of four against free atoms moved by at most 0.09 eV (2%). Heaped less flat moved by at most 0.11 eV (10% of its mean size), but for one case whose new search missed the lowest heap, by 2.0 eV."], "members": [{"member": "Co", "note": "Its flat form's atoms differ in height by 1.0 Å, so that form isn't a level layer. A reacted structure lies 2.2 eV lower in r²SCAN+rVV10. Its own record lists doubts.", "r²SCAN+rVV10": -1.3}, {"member": "Cu", "note": "Its flat form's atoms differ in height by 1.1 Å, so that form isn't a level layer. A reacted structure lies 0.9 eV lower in r²SCAN+rVV10. In RPBE its lone adatom is another, from a wider search. Its own record lists doubts.", "r²SCAN+rVV10": -0.5, "RPBE": -0.49, "PBEsol": -0.6}, {"member": "Ir", "note": "Its flat form's atoms differ in height by 1.2 Å, so that form isn't a level layer. A reacted structure lies 1.5 eV lower in r²SCAN+rVV10. Its own record lists doubts.", "r²SCAN+rVV10": -2.75, "PBEsol": -2.73}], "agreement": {"margin": 0.05, "PBEsol against r²SCAN+rVV10": {"on_each_member's_sign": {"agree": 2, "disagree": 0}, "on_each_pair's_order": {"agree": 1, "disagree": 0}, "mean_difference": -0.04, "mean_absolute_difference_as_percent_of_the_mean_size": 3.7, "mean_absolute_difference_in_changes_between_members_as_percent_of_their_mean_size": 5.3}}}, {"quantity": "binding per atom, against lone adatoms, in eV", "methods_and_checks": ["Slab DFT in our DFT code, on the lowest flat and heaped clusters that a search with learned potentials and DFT found. Each semilocal method relaxed those, and any hybrid's or VASP's values are single points. A positive binding is a gain. One that breaks or much stretches a bond of the slab counts as reacted, and is used only where no other was found, or where most clusters react. A cluster is heaped if an atom sits on top of others, or stands over 1.2 Å above one and clearly further from the slab, so an upright one counts. Any other is called flat, and can be tilted, puckered or even three-dimensional. Either may be a saddle. This method missed our own marks against measurements. In r²SCAN+rVV10, dimers' binding on metals had a median error of 47% (0.09 eV; always guessing the measured median gives 34%), too strong in 6 of 14, with the right sign in 10 of 11 changes over 0.1 eV. Lone atoms' binding, nearly all on metals, had a median error of 26% (0.53 eV; always guessing the measured median gives 15%), too strong in 21 of 26, with the right sign in 48 of 62 changes over 0.1 eV. Whether the flat cluster of six is the lower gave the observed wetting in 50 of 59 pairs, and wrongly said 'wets' in 9 and 'does not wet' in 0, while guessing that metals alone are wetted gets 50. No nitride, silica or passivated face was among these. The search can miss a form's lowest cluster, and the slab, its mesh or a sheet's cell can be too small. A search of twice the effort from another seed, on 25 random pairs whose surface mostly stays intact, ended over 0.1 eV lower for 8 of 129 structures and as much higher for 1 (by at most 1.2 eV, or 11% of that one's binding against free atoms). It found 6 forms that the first hadn't, and missed 3. With a denser mesh (and a metal one layer thicker) or a wider sheet, the binding per atom of 12 clusters of four against free atoms moved by at most 0.09 eV (2%). Heaped less flat moved by at most 0.11 eV (10% of its mean size), but for one case whose new search missed the lowest heap, by 2.0 eV."], "members": [{"member": "Co", "note": "Its flat form's atoms differ in height by 1.0 Å, so that form isn't a level layer. A reacted structure lies 2.2 eV lower in r²SCAN+rVV10. Its own record lists doubts.", "r²SCAN+rVV10": 1.17, "RPBE": 1.49}, {"member": "Cu", "note": "Its flat form's atoms differ in height by 1.1 Å, so that form isn't a level layer. A reacted structure lies 0.9 eV lower in r²SCAN+rVV10. In RPBE its lone adatom is another, from a wider search. Its own record lists doubts.", "r²SCAN+rVV10": 1.43, "RPBE": 1.37, "PBEsol": 1.37}, {"member": "Ir", "note": "Its flat form's atoms differ in height by 1.2 Å, so that form isn't a level layer. A reacted structure lies 1.5 eV lower in r²SCAN+rVV10. Its own record lists doubts.", "r²SCAN+rVV10": 3.19, "RPBE": 3.25}, {"member": "Mo", "note": "A reacted structure lies 1.2 eV lower in r²SCAN+rVV10. Its own record lists doubts.", "r²SCAN+rVV10": 2.1, "RPBE": 2.16, "PBEsol": 1.97}, {"member": "Rh", "note": "A reacted structure lies 1.5 eV lower in r²SCAN+rVV10. Its own record lists doubts.", "r²SCAN+rVV10": 1.64, "RPBE": 1.81, "PBEsol": 1.61}, {"member": "Ru", "note": "A reacted structure lies 2.4 eV lower in r²SCAN+rVV10. Its own record lists doubts.", "r²SCAN+rVV10": 2.09, "RPBE": 2.5, "PBEsol": 2.03}, {"member": "W", "note": "A reacted structure lies 2.8 eV lower in r²SCAN+rVV10. Its own record lists doubts.", "r²SCAN+rVV10": 2.6, "PBEsol": 2.38}], "agreement": {"margin": 0.04, "RPBE against r²SCAN+rVV10": {"on_each_member's_sign": {"agree": 6, "disagree": 0}, "on_each_pair's_order": {"agree": 13, "disagree": 1, "too_close_to_tell": 1}, "mean_difference": 0.16, "mean_absolute_difference_as_percent_of_the_mean_size": 9.3, "mean_absolute_difference_in_changes_between_members_as_percent_of_their_mean_size": 25.8}, "PBEsol against r²SCAN+rVV10": {"on_each_member's_sign": {"agree": 5, "disagree": 0}, "on_each_pair's_order": {"agree": 9, "disagree": 0, "too_close_to_tell": 1}, "mean_difference": -0.1, "mean_absolute_difference_as_percent_of_the_mean_size": 5.1, "mean_absolute_difference_in_changes_between_members_as_percent_of_their_mean_size": 16.1}}}, {"quantity": "energy per atom over the bulk metal, in eV", "methods_and_checks": ["Slab DFT in our DFT code, on the lowest flat and heaped clusters that a search with learned potentials and DFT found. Each semilocal method relaxed those, and any hybrid's or VASP's values are single points. A positive binding is a gain. One that breaks or much stretches a bond of the slab counts as reacted, and is used only where no other was found, or where most clusters react. A cluster is heaped if an atom sits on top of others, or stands over 1.2 Å above one and clearly further from the slab, so an upright one counts. Any other is called flat, and can be tilted, puckered or even three-dimensional. Either may be a saddle. This method missed our own marks against measurements. In r²SCAN+rVV10, dimers' binding on metals had a median error of 47% (0.09 eV; always guessing the measured median gives 34%), too strong in 6 of 14, with the right sign in 10 of 11 changes over 0.1 eV. Lone atoms' binding, nearly all on metals, had a median error of 26% (0.53 eV; always guessing the measured median gives 15%), too strong in 21 of 26, with the right sign in 48 of 62 changes over 0.1 eV. Whether the flat cluster of six is the lower gave the observed wetting in 50 of 59 pairs, and wrongly said 'wets' in 9 and 'does not wet' in 0, while guessing that metals alone are wetted gets 50. No nitride, silica or passivated face was among these. The search can miss a form's lowest cluster, and the slab, its mesh or a sheet's cell can be too small. A search of twice the effort from another seed, on 25 random pairs whose surface mostly stays intact, ended over 0.1 eV lower for 8 of 129 structures and as much higher for 1 (by at most 1.2 eV, or 11% of that one's binding against free atoms). It found 6 forms that the first hadn't, and missed 3. With a denser mesh (and a metal one layer thicker) or a wider sheet, the binding per atom of 12 clusters of four against free atoms moved by at most 0.09 eV (2%). Heaped less flat moved by at most 0.11 eV (10% of its mean size), but for one case whose new search missed the lowest heap, by 2.0 eV."], "members": [{"member": "Co", "note": "Its flat form's atoms differ in height by 1.0 Å, so that form isn't a level layer. A reacted structure lies 2.2 eV lower in r²SCAN+rVV10. Its own record lists doubts.", "r²SCAN+rVV10": 1.95, "RPBE": 1.8}, {"member": "Cu", "note": "Its flat form's atoms differ in height by 1.1 Å, so that form isn't a level layer. A reacted structure lies 0.9 eV lower in r²SCAN+rVV10. In RPBE its lone adatom is another, from a wider search. Its own record lists doubts.", "r²SCAN+rVV10": 1.49, "RPBE": 1.18, "PBEsol": 1.46}, {"member": "Ir", "note": "Its flat form's atoms differ in height by 1.2 Å, so that form isn't a level layer. A reacted structure lies 1.5 eV lower in r²SCAN+rVV10. Its own record lists doubts.", "r²SCAN+rVV10": 3.01, "RPBE": 2.52, "PBEsol": 3.06}, {"member": "Mo", "note": "A reacted structure lies 1.2 eV lower in r²SCAN+rVV10. Its own record lists doubts.", "r²SCAN+rVV10": 2.63, "RPBE": 2.34, "PBEsol": 2.59}, {"member": "Rh", "note": "A reacted structure lies 1.5 eV lower in r²SCAN+rVV10. Its own record lists doubts.", "r²SCAN+rVV10": 2.39, "RPBE": 2.07, "PBEsol": 2.55}, {"member": "Ru", "note": "A reacted structure lies 2.4 eV lower in r²SCAN+rVV10. Its own record lists doubts.", "r²SCAN+rVV10": 2.87, "RPBE": 2.45, "PBEsol": 2.95}, {"member": "W", "note": "A reacted structure lies 2.8 eV lower in r²SCAN+rVV10. Its own record lists doubts.", "r²SCAN+rVV10": 3.23, "RPBE": 2.88, "PBEsol": 3.1}], "agreement": {"margin": 0.04, "RPBE against r²SCAN+rVV10": {"on_each_member's_sign": {"agree": 7, "disagree": 0}, "on_each_pair's_order": {"agree": 21, "disagree": 0}, "mean_difference": -0.333, "mean_absolute_difference_as_percent_of_the_mean_size": 13.3, "mean_absolute_difference_in_changes_between_members_as_percent_of_their_mean_size": 16.9}, "PBEsol against r²SCAN+rVV10": {"on_each_member's_sign": {"agree": 6, "disagree": 0}, "on_each_pair's_order": {"agree": 13, "disagree": 0, "too_close_to_tell": 2}, "mean_difference": 0.015, "mean_absolute_difference_as_percent_of_the_mean_size": 3.1, "mean_absolute_difference_in_changes_between_members_as_percent_of_their_mean_size": 17.5}}}]}